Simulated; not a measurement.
{"material": "P6₃/mmc BN(0001) on Pn-3m SiC₂N₄(111)", "family": "junctions of semiconductors and insulators", "design": {"substrate": "SiC2N4", "film": "BN", "fit": 1}, "method": "One abrupt interface between two stoichiometric slabs in vacuum, at 0 K, with the film strained to the substrate. Indices are on the axes of each space group's standard setting. Each crystal was relaxed beforehand in r²SCAN+rVV10 in VASP. The learned potential PET-MAD ranked its faces and endings, and with D3 chose the arrangement, and but for magnetic metals and some other magnets set the film's thinning and inner displacements and each slab's far face, which DFT holds as they are. r²SCAN+rVV10 in our DFT code (PAW, 480 eV, dipole correction) relaxed up to 6 Å on each side of the interface, and the same atoms of each slab alone, for up to three pairs of endings. The values are those of the pair with the highest work of separation less the cost of its two cuts, which is the potential's less what the bare slabs gain in DFT. That pair's bare substrate is then looked up in a table, made once beforehand, of the slabs that this library's calculations relaxed for the same cut of that face. The lowest in the same cell and on the same k-mesh is taken, unless one on another mesh, or in a smaller cell that tiles this one, is clearly lower. Any with more paired anions is passed over. The table's slab is run as it stands, in this cell and on this k-mesh, and here it's 0.33 J/m² lower than the search's own. So the work of separation, the substrate's bare levels and the dipole are that slab's. The bare film is the search's own, and may not be its lowest. The film is then joined to that slab again, as it is wherever under 0.5 J/m² of work is left. On that build the new cell ends within 0.05 J/m² of the first, so the first is reported, with none of its values from that build. The field that carries the joined cell's band edges to the interface is still fitted with the search's own slab. Band edges are those of the unstrained bulk crystals in HSE06, plus any spin–orbit shift, lined up by the atoms' potentials in each slab's middle, and followed to the interface along any field there.", "check_against_measurements": {"summary": "The valence offsets were compared with published measurements on 103 pairs, whatever face was measured, and the conduction offsets on 40, many of them derived from measured gaps. They were 0.91 and 0.93 eV off (root mean square). Half of the valence offsets were within 0.38 eV, but 19 missed by over 1 eV, and the worst by 3.9 eV. Sorted afterwards, those with a face that is said to be made neutral by a partly filled plane, or with a warning of a field, did no better than predicting no change, and those with a gap of over 6 eV were about 1.2 eV off. The work and the dipole are unchecked. About a fifth of the library was added after this comparison: most of its magnets, ordered alloys and semimetals, every crystal of over 24 atoms, and those with Pr, Nd or a noble gas.", "properties": {"valence offset": {"bar": "missed, with a mean error in a change of 0.92 eV, against a bar of 0.35 and 1.76 for predicting no change", "least_change_taken_as_resolved": "0.95 eV"}, "conduction offset": {"bar": "missed, with a mean error in a change of 0.70 eV, against a bar of 0.35 and 1.42 for predicting no change", "least_change_taken_as_resolved": "0.95 eV"}}}, "warnings": ["Nothing tests how far the two crystals would react in time, or whether this interface could be grown. Other faces, endings or oxygen contents can give very different values."], "caution": "Some of these results are doubtful; see the notes after them.", "substrate": {"formula": "SiC2N4", "space_group": "Pn-3m", "lattice_lengths_A": [6.639, 6.639, 6.639], "face": "(111)", "cells_in_the_ending": 1, "outer_planes_before_relaxing": "SiN, N₃ at 0.8 Å, C₄ at 1.2 Å, N₃ at 1.6 Å", "on_the_relaxed_bare_face": "each element's outermost atom lies at a depth of 0.0 Å for N, 0.7 Å for C and 0.9 Å for Si", "hse06_gap_eV": 5.56, "r2scan_rvv10_gap_without_spin_orbit_coupling_eV": 4.79, "spin_orbit_coupling_included": false, "bare_ionisation_energy_eV": null, "bare_electron_affinity_eV": null}, "film": {"formula": "BN", "space_group": "P6_3/mmc", "lattice_lengths_A": [2.502, 2.502, 6.471], "face": "(0001)", "cells_in_the_ending": 1, "outer_planes_before_relaxing": "BN, BN at 3.2 Å", "on_the_relaxed_bare_face": "each element's outermost atom lies at a depth of 0.0 Å for N and 0.0 Å for B", "note": "The lattice lengths are the unstrained crystal's, and the bare levels the strained film's.", "hse06_gap_eV": 5.5, "r2scan_rvv10_gap_without_spin_orbit_coupling_eV": 4.72, "spin_orbit_coupling_included": false, "bare_ionisation_energy_eV": 7.16, "bare_electron_affinity_eV": 1.66}, "fit": "13 cells of BN(0001) on 1 of SiC₂N₄(111), with [2-750] along [10-1], in 76.4 Å² and 226 atoms; the film is strained by +4.1% and +4.1% in the plane and +0.4% along its normal", "values": {"valence_offset_eV": -0.56, "conduction_offset_eV": -0.63, "work_of_separation_J_per_m2": 0.24, "shortest_distance_across_A": 1.55, "interface_dipole_eV": null, "alignment": "staggered (type II), with the lower conduction edge in BN and the higher valence edge in SiC₂N₄"}, "standard_errors": {"valence_offset_eV": 0.28, "conduction_offset_eV": 0.28, "work_of_separation_J_per_m2": 0.02, "shortest_distance_across_A": 0.6, "interface_dipole_eV": null}, "definitions": {"valence_offset_eV": "The film's valence edge less the substrate's.", "conduction_offset_eV": "The film's conduction edge less the substrate's.", "work_of_separation_J_per_m2": "The energy to part the interface into two relaxed slabs, with the film still strained.", "shortest_distance_across_A": "The shortest distance between an atom of the substrate and one of the film.", "interface_dipole_eV": "How far joining raises the film's levels against the substrate's, from where a common vacuum level puts them.", "standard_errors": "Rough allowances for tied endings or joined cells, a field in a slab, charge in r²SCAN's bands or a semimetal's gap on the k-mesh. They aren't statistical, and leave out the method's own error."}, "search": ["the learned potential PET-MAD, with D3's dispersion, relaxed 32 placings, and has a work of separation of 0.53 J/m² for this one, against its own bare slabs", "SiC₂N₄ ends, before relaxing and in one cell of its face, in SiN, N₃ at 0.8 Å, C₄ at 1.2 Å, N₃ at 1.6 Å", "BN ends, before relaxing and in one cell of its face, in BN, BN at 3.2 Å"], "other_endings": [], "bonding": "shortest distance across 1.55 Å (B–N, the film's atom first); contacts within 1.17 times their covalent radii and 0.7 Å of both atoms' shortest: B–N 1.3 per nm² at 1.55 Å, N–Si 1.3 per nm² at 1.90 Å", "structure": {"cell_A": [[9.39, 0.0, 0.0], [-4.695, 8.132, 0.0], [0.0, 0.0, 50.4]], "symbols": "N Si N N N C C C C N N N Si N N Si N N N C C C C N N N Si N N Si N N N C C C C N N N Si N N Si N N N C C C C N N N Si N N Si N N N C C C C N N N Si N B N B N B N B N B N B N B N B N B N B N B N B N B N B N B N B N B N B N B N B N B N B N B N B N B N B N B N B N B N B N B N B N B N B N B N B N B N B N B N B N B N B N B N B N B N B N B N B N B N B N B N B N B N B N B N B N B N B N B N B N B N B N B N B N B N B N B N B N B N B N B N B N B N B N B N B N B N B N", "substrate_atoms": 70, "positions_from_the_learned_potential_A": [[8.79, 0.7, 7.15], [-0.21, 5.19, 8.62], [1.42, 5.08, 8.6], [-1.15, 3.87, 8.39], [-0.93, 6.67, 8.62], [9.08, 0.36, 8.25], [2.34, 4.25, 8.65], [7.08, 3.46, 8.45], [-0.66, 7.87, 8.73], [3.28, 3.53, 8.67], [6.0, 3.0, 8.47], [4.19, 0.91, 8.78], [4.55, 2.52, 9.22], [-4.59, 8.11, 9.39], [4.72, 2.71, 10.84], [-4.69, 8.13, 11.02], [-3.33, 7.35, 11.66], [3.33, 7.35, 11.65], [-0.0, 1.57, 11.66], [4.69, 2.71, 12.03], [-2.35, 6.78, 12.03], [2.35, 6.78, 12.03], [-0.0, 2.71, 12.03], [-1.37, 6.21, 12.44], [1.37, 6.21, 12.44], [-0.0, 3.84, 12.44], [0.0, 5.42, 12.99], [4.69, 2.71, 13.24], [0.0, 5.42, 14.67], [4.69, 2.71, 14.91], [6.06, 1.92, 15.47], [3.33, 1.92, 15.47], [4.69, 4.29, 15.47], [0.0, 5.42, 15.87], [7.04, 1.36, 15.87], [2.35, 1.36, 15.87], [4.69, 5.42, 15.87], [8.02, 0.79, 16.27], [1.37, 0.79, 16.27], [4.69, 6.55, 16.27], [0.0, 0.0, 16.83], [0.0, 5.42, 17.07], [0.0, 0.0, 18.5], [-0.0, 5.42, 18.74], [1.37, 4.63, 19.3], [-1.37, 4.63, 19.3], [0.0, 7.0, 19.3], [0.0, 0.0, 19.7], [2.35, 4.07, 19.7], [-2.35, 4.07, 19.7], [4.69, -0.0, 19.7], [3.34, 3.51, 20.07], [6.08, 3.5, 20.14], [4.69, 1.12, 20.11], [4.69, 2.71, 20.68], [0.01, 0.03, 20.91], [4.61, 2.69, 22.36], [4.78, 7.68, 22.49], [-3.08, 7.05, 22.89], [3.63, 6.51, 22.88], [-0.21, 0.94, 23.43], [5.27, 2.96, 23.35], [-2.06, 6.5, 23.16], [2.63, 5.93, 23.18], [-0.21, 2.14, 23.41], [-0.98, 6.03, 23.43], [1.66, 5.26, 23.48], [-0.26, 3.35, 23.44], [0.11, 4.88, 23.95], [5.9, 3.25, 24.32], [1.13, 0.35, 43.25], [0.77, 1.81, 43.25], [0.76, 1.8, 39.82], [1.12, 0.34, 39.82], [1.12, 0.35, 36.4], [0.76, 1.81, 36.4], [0.76, 1.81, 33.15], [1.12, 0.35, 33.15], [1.16, 0.4, 29.7], [0.79, 1.86, 29.71], [0.82, 1.96, 26.33], [1.2, 0.51, 26.35], [-0.68, 2.22, 43.25], [-1.04, 3.68, 43.25], [-1.04, 3.68, 39.82], [-0.68, 2.22, 39.82], [-0.69, 2.22, 36.4], [-1.05, 3.68, 36.4], [-1.05, 3.68, 33.15], [-0.69, 2.22, 33.15], [-0.65, 2.28, 29.72], [-1.01, 3.74, 29.72], [-1.03, 3.8, 26.22], [-0.62, 2.37, 26.31], [3.3, 7.85, 43.25], [7.63, 1.18, 43.25], [7.62, 1.18, 39.82], [3.29, 7.85, 39.82], [3.29, 7.85, 36.4], [7.62, 1.18, 36.4], [7.62, 1.18, 33.15], [3.29, 7.85, 33.15], [3.33, 7.92, 29.72], [7.66, 1.25, 29.71], [7.67, 1.31, 26.32], [3.37, 7.98, 26.33], [6.91, 4.1, 43.25], [-2.84, 5.56, 43.25], [-2.85, 5.56, 39.82], [6.9, 4.1, 39.82], [6.9, 4.1, 36.4], [-2.85, 5.56, 36.4], [-2.85, 5.56, 33.15], [6.9, 4.1, 33.15], [6.93, 4.16, 29.71], [-2.82, 5.62, 29.71], [-2.76, 5.71, 26.3], [-2.38, 4.28, 26.27], [6.19, 1.6, 43.25], [5.82, 3.06, 43.25], [5.82, 3.05, 39.82], [6.18, 1.59, 39.82], [6.18, 1.6, 36.4], [5.82, 3.06, 36.4], [5.82, 3.06, 33.15], [6.18, 1.6, 33.15], [6.21, 1.67, 29.71], [5.85, 3.12, 29.72], [5.89, 3.21, 25.87], [6.25, 1.71, 26.29], [0.77, 7.23, 43.25], [5.1, 0.55, 43.25], [5.09, 0.55, 39.82], [0.76, 7.22, 39.82], [0.76, 7.23, 36.4], [5.09, 0.55, 36.4], [5.09, 0.55, 33.15], [0.76, 7.23, 33.15], [0.79, 7.29, 29.72], [5.13, 0.61, 29.72], [5.18, 0.72, 26.29], [0.84, 7.38, 26.29], [5.1, 5.98, 43.25], [4.74, 7.43, 43.25], [4.73, 7.43, 39.82], [5.09, 5.97, 39.82], [5.09, 5.98, 36.4], [4.73, 7.43, 36.4], [4.73, 7.43, 33.15], [5.09, 5.98, 33.15], [5.13, 6.03, 29.72], [4.77, 7.5, 29.71], [4.82, 7.58, 26.33], [5.19, 6.12, 26.32], [4.38, 3.47, 43.25], [4.02, 4.93, 43.25], [4.01, 4.93, 39.82], [4.37, 3.47, 39.82], [4.37, 3.47, 36.4], [4.01, 4.93, 36.4], [4.01, 4.93, 33.15], [4.37, 3.47, 33.15], [4.41, 3.54, 29.71], [4.04, 4.99, 29.72], [4.09, 5.07, 26.31], [4.41, 3.65, 26.28], [3.66, 0.97, 43.25], [3.3, 2.43, 43.25], [3.29, 2.43, 39.82], [3.65, 0.97, 39.82], [3.65, 0.97, 36.4], [3.29, 2.43, 36.4], [3.29, 2.43, 33.15], [3.65, 0.97, 33.15], [3.69, 1.03, 29.71], [3.32, 2.49, 29.71], [3.38, 2.6, 26.28], [3.73, 1.14, 26.29], [-1.76, 6.6, 43.25], [-2.12, 8.06, 43.25], [-2.13, 8.06, 39.82], [-1.77, 6.6, 39.82], [-1.77, 6.6, 36.4], [-2.13, 8.06, 36.4], [-2.13, 8.06, 33.15], [-1.77, 6.6, 33.15], [-1.73, 6.66, 29.71], [-2.09, 8.12, 29.71], [2.65, 0.1, 26.32], [-1.68, 6.77, 26.3], [2.57, 5.35, 43.25], [2.21, 6.81, 43.25], [2.21, 6.81, 39.82], [2.57, 5.35, 39.82], [2.56, 5.35, 36.4], [2.2, 6.81, 36.4], [2.2, 6.81, 33.15], [2.56, 5.35, 33.15], [2.6, 5.41, 29.72], [2.24, 6.87, 29.71], [2.29, 6.96, 26.32], [2.64, 5.5, 26.33], [1.85, 2.85, 43.25], [1.49, 4.31, 43.25], [1.48, 4.31, 39.82], [1.84, 2.85, 39.82], [1.84, 2.85, 36.4], [1.48, 4.31, 36.4], [1.48, 4.31, 33.15], [1.84, 2.85, 33.15], [1.88, 2.9, 29.71], [1.52, 4.36, 29.71], [1.61, 4.45, 26.23], [1.91, 3.01, 26.28], [0.05, 4.72, 43.25], [-0.32, 6.18, 43.25], [-0.32, 6.18, 39.82], [0.04, 4.72, 39.82], [0.04, 4.72, 36.4], [-0.32, 6.18, 36.4], [-0.32, 6.18, 33.15], [0.04, 4.72, 33.15], [0.07, 4.78, 29.72], [-0.29, 6.24, 29.71], [-0.26, 6.4, 26.21], [0.11, 4.87, 25.88]], "relaxed_positions_A": [[8.79, 0.7, 7.15], [-0.21, 5.19, 8.62], [1.42, 5.08, 8.6], [-1.15, 3.87, 8.39], [-0.93, 6.67, 8.62], [9.08, 0.36, 8.25], [2.34, 4.25, 8.65], [7.08, 3.46, 8.45], [-0.66, 7.87, 8.73], [3.28, 3.53, 8.67], [6.0, 3.0, 8.47], [4.19, 0.91, 8.78], [4.55, 2.52, 9.22], [-4.59, 8.11, 9.39], [4.72, 2.71, 10.84], [-4.69, 8.13, 11.02], [-3.33, 7.35, 11.66], [3.33, 7.35, 11.65], [-0.0, 1.57, 11.66], [4.69, 2.71, 12.03], [-2.35, 6.78, 12.03], [2.35, 6.78, 12.03], [0.0, 2.71, 12.03], [-1.37, 6.21, 12.44], [1.37, 6.21, 12.44], [0.0, 3.84, 12.44], [0.0, 5.42, 12.99], [4.69, 2.71, 13.24], [0.0, 5.42, 14.67], [4.69, 2.71, 14.91], [6.06, 1.92, 15.47], [3.33, 1.92, 15.47], [4.69, 4.29, 15.47], [0.0, 5.42, 15.87], [7.04, 1.36, 15.87], [2.35, 1.36, 15.87], [4.69, 5.42, 15.87], [8.02, 0.79, 16.27], [1.37, 0.79, 16.27], [4.69, 6.55, 16.27], [0.0, 0.0, 16.83], [0.0, 5.42, 17.07], [0.0, 0.0, 18.5], [0.0, 5.42, 18.74], [1.37, 4.63, 19.3], [-1.37, 4.63, 19.3], [0.0, 7.0, 19.3], [0.0, 0.0, 19.7], [2.35, 4.07, 19.7], [-2.35, 4.07, 19.7], [4.69, 0.0, 19.7], [3.33, 3.49, 20.08], [6.07, 3.5, 20.11], [4.69, 1.13, 20.09], [4.69, 2.71, 20.69], [0.01, 0.01, 20.9], [4.64, 2.7, 22.35], [4.78, 7.79, 22.53], [-3.08, 7.25, 22.96], [3.68, 6.59, 22.96], [-0.28, 1.07, 23.39], [5.28, 3.01, 23.35], [-2.08, 6.64, 23.23], [2.63, 6.07, 23.23], [-0.21, 2.27, 23.42], [-1.04, 6.08, 23.5], [1.62, 5.49, 23.51], [-0.2, 3.47, 23.48], [0.11, 5.0, 24.03], [5.89, 3.32, 24.33], [1.22, 0.52, 42.91], [0.86, 1.98, 42.91], [0.85, 1.98, 39.48], [1.21, 0.52, 39.48], [1.21, 0.52, 36.06], [0.85, 1.98, 36.06], [0.85, 1.98, 32.82], [1.21, 0.52, 32.82], [1.2, 0.55, 29.56], [0.84, 2.01, 29.56], [0.83, 2.06, 26.35], [1.21, 0.62, 26.37], [-0.59, 2.39, 42.91], [-0.95, 3.85, 42.91], [-0.96, 3.85, 39.48], [-0.59, 2.39, 39.48], [-0.6, 2.39, 36.06], [-0.96, 3.85, 36.06], [-0.96, 3.85, 32.82], [-0.6, 2.39, 32.82], [-0.6, 2.43, 29.56], [-0.96, 3.89, 29.56], [-1.02, 3.9, 26.25], [-0.62, 2.47, 26.34], [3.38, 8.02, 42.91], [7.72, 1.35, 42.91], [7.71, 1.35, 39.48], [3.38, 8.02, 39.48], [3.38, 8.02, 36.06], [7.71, 1.35, 36.06], [7.71, 1.35, 32.82], [3.38, 8.02, 32.82], [3.37, 8.06, 29.56], [7.7, 1.39, 29.56], [7.68, 1.41, 26.35], [3.38, 8.09, 26.38], [7.0, 4.27, 42.91], [-2.75, 5.73, 42.91], [-2.76, 5.73, 39.48], [6.99, 4.27, 39.48], [6.99, 4.27, 36.06], [-2.76, 5.73, 36.06], [-2.76, 5.73, 32.82], [6.99, 4.27, 32.82], [6.98, 4.3, 29.55], [-2.77, 5.77, 29.56], [-2.75, 5.82, 26.33], [-2.37, 4.39, 26.29], [6.27, 1.77, 42.91], [5.91, 3.23, 42.91], [5.91, 3.23, 39.48], [6.27, 1.77, 39.48], [6.27, 1.77, 36.06], [5.9, 3.23, 36.06], [5.9, 3.23, 32.82], [6.27, 1.77, 32.82], [6.26, 1.81, 29.55], [5.9, 3.26, 29.56], [5.89, 3.31, 25.88], [6.27, 1.82, 26.32], [0.86, 7.4, 42.91], [5.19, 0.73, 42.91], [5.18, 0.72, 39.48], [0.85, 7.4, 39.48], [0.85, 7.4, 36.06], [5.18, 0.73, 36.06], [5.18, 0.73, 32.82], [0.85, 7.4, 32.82], [0.84, 7.43, 29.56], [5.17, 0.76, 29.56], [5.19, 0.83, 26.33], [0.84, 7.48, 26.32], [5.19, 6.15, 42.91], [4.83, 7.61, 42.91], [4.82, 7.6, 39.48], [5.18, 6.14, 39.48], [5.18, 6.15, 36.06], [4.82, 7.61, 36.06], [4.82, 7.61, 32.82], [5.18, 6.15, 32.82], [5.17, 6.18, 29.56], [4.81, 7.64, 29.56], [4.83, 7.69, 26.37], [5.2, 6.24, 26.34], [4.47, 3.65, 42.91], [4.11, 5.1, 42.91], [4.1, 5.1, 39.48], [4.46, 3.64, 39.48], [4.46, 3.64, 36.06], [4.1, 5.1, 36.06], [4.1, 5.1, 32.82], [4.46, 3.64, 32.82], [4.46, 3.68, 29.55], [4.09, 5.14, 29.56], [4.11, 5.18, 26.36], [4.43, 3.75, 26.32], [3.75, 1.14, 42.91], [3.38, 2.6, 42.91], [3.38, 2.6, 39.48], [3.74, 1.14, 39.48], [3.74, 1.14, 36.06], [3.38, 2.6, 36.06], [3.38, 2.6, 32.82], [3.74, 1.14, 32.82], [3.73, 1.18, 29.56], [3.37, 2.64, 29.56], [3.39, 2.72, 26.33], [3.74, 1.25, 26.33], [-1.67, 6.77, 42.91], [-2.03, 8.23, 42.91], [-2.04, 8.23, 39.48], [-1.68, 6.77, 39.48], [-1.68, 6.77, 36.06], [-2.04, 8.23, 36.06], [-2.04, 8.23, 32.82], [-1.68, 6.77, 32.82], [-1.69, 6.81, 29.56], [-2.05, 8.26, 29.56], [2.66, 0.23, 26.36], [-1.68, 6.89, 26.35], [2.66, 5.52, 42.91], [2.3, 6.98, 42.91], [2.29, 6.98, 39.48], [2.66, 5.52, 39.48], [2.65, 5.52, 36.06], [2.29, 6.98, 36.06], [2.29, 6.98, 32.82], [2.65, 5.52, 32.82], [2.65, 5.55, 29.56], [2.29, 7.01, 29.56], [2.3, 7.07, 26.36], [2.65, 5.61, 26.37], [1.94, 3.02, 42.91], [1.58, 4.48, 42.91], [1.57, 4.48, 39.48], [1.93, 3.02, 39.48], [1.93, 3.02, 36.06], [1.57, 4.48, 36.06], [1.57, 4.48, 32.82], [1.93, 3.02, 32.82], [1.93, 3.05, 29.56], [1.56, 4.51, 29.56], [1.64, 4.55, 26.26], [1.92, 3.11, 26.32], [0.13, 4.9, 42.91], [-0.23, 6.36, 42.91], [-0.23, 6.35, 39.48], [0.13, 4.89, 39.48], [0.13, 4.9, 36.06], [-0.24, 6.36, 36.06], [-0.24, 6.36, 32.82], [0.13, 4.9, 32.82], [0.12, 4.93, 29.57], [-0.24, 6.39, 29.55], [-0.26, 6.53, 26.26], [0.13, 5.0, 25.93]], "largest_force_eV_per_A": 0.241}, "notes_on_the_results": {"warnings": ["Alone, the slab of SiC₂N₄ has states deep in its gap, as a face that isn't fully reconstructed does. Its bare levels, the dipole and the work may therefore be far from a real surface's, and so may the line-up where the crystals hardly bond.", "In the slab of BN, the elements' potentials have shifted from the bulk's by amounts that differ by 0.38 eV, and their mean places its edges.", "The joined cell has rearranged, moving an atom of N in SiC₂N₄ by 1.4 Å, and another search could end elsewhere.", "Alone, the slab of SiC₂N₄ has rearranged, moving an atom of N by 2.8 Å. Its bare levels are that slab's, and the work is measured against it.", "The two joined cells are within 0.1 J/m² of each other, so either may form. The standard errors allow half of the differences between their values.", "The comparison with measurements had each search's own bare slabs and joined cell, so it doesn't test a work that is found this way."], "why_null": "Values of bare_ionisation_energy_eV, bare_electron_affinity_eV and interface_dipole_eV that aren't known to be sound are left out."}, "run_times": ["structure search with the learned potential PET-MAD and D3 (226 atoms): 830 s on 16 vCPUs (Intel Xeon).", "r²SCAN+rVV10 potentials and edges of a bulk crystal in our DFT code, 2 runs (4 to 14 atoms): 3 to 5 s each on 16 vCPUs (AMD EPYC).", "HSE06 band edges of a bulk crystal in our DFT code, 2 runs (4 to 14 atoms): 4 to 7 s each on 16 vCPUs (AMD EPYC).", "r²SCAN+rVV10 relaxation of a slab in our DFT code, 3 runs (70 to 226 atoms): 44 to 848 s each on 16 vCPUs (AMD EPYC).", "r²SCAN+rVV10 single point of a slab in our DFT code, 3 runs (70 to 226 atoms): 44 to 226 s each on 16 vCPUs (AMD EPYC, Intel Xeon).", "r²SCAN+rVV10 single point of the table's slab in our DFT code (70 atoms): 53 s on 16 vCPUs (Intel Xeon).", "r²SCAN+rVV10 single point of a slab in our DFT code, 3 runs (156 to 226 atoms): 52 to 253 s each on 16 vCPUs (AMD EPYC, Intel Xeon).", "r²SCAN+rVV10 single point of a slab in our DFT code (70 atoms): 82 s on 8 vCPUs (Intel Xeon).", "potentials and band edges of a bulk crystal in our DFT code, in r²SCAN+rVV10, 2 runs (4 to 14 atoms): 4 to 5 s each on 16 vCPUs (AMD EPYC).", "search of a film's placings with the learned potential PET-MAD and D3 (226 atoms): 184 s on 16 vCPUs (AMD EPYC).", "r²SCAN+rVV10 relaxation of a slab in our DFT code (226 atoms): 751 s on 16 vCPUs (Intel Xeon).", "HSE06 band edges of SiC₂N₄, at listed points and over the zone, in our DFT code (14 atoms): 13 s on 16 vCPUs (AMD EPYC).", "HSE06 band edges of BN, at listed points and over the zone, in our DFT code (4 atoms): 6 s on 16 vCPUs (AMD EPYC)."]}